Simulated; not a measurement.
{"material": "amorphous Si₅₉Sc₂₄Al₁₇ oxide", "family": "silicate, aluminate and oxynitride glasses", "design": {"Al": 17, "Mg": 0, "Sr": 0, "La": 0, "Y": 0, "Sc": 24, "Ta": 0, "Ti": 0, "nitrogen": 0}, "nominal_atomic_percent": {"Si": 21.11, "Sc": 8.59, "Al": 6.08, "O": 64.22}, "method": "One small cell of this glass, which a learned potential quenched from the melt. r²SCAN in the DFT code relaxed the atoms without spin, in a cell whose volume the potential had set, and HSE06 was run on the result. A gap lies between a cell's highest filled and lowest empty levels at Γ, so tail and defect states count. The formation energy is from the elements' crystals and O₂ and N₂ molecules, with no correction. The quench is many orders of magnitude faster than any real melt's, and the glass has no hydrogen or pores, so a deposited film may be denser or lighter. This composition may crystallise or unmix when it is really melted.", "check_against_measurements": "None of these values has been checked against measurements.", "atoms_in_the_cell": {"Al": 5, "O": 52, "Sc": 7, "Si": 17}, "shows_crystalline_order": false, "formation_energy_ev_per_atom": -3.1, "r2scan_gap_ev": 4.203, "hse06_gap_ev": 5.635, "relaxation": {"converged": true, "steps": 6, "energy_change_ev": -0.126, "largest_force_left_ev_per_angstrom": 0.025}, "structure_from_the_learned_potential": {"cubic_cell_side_angstrom": 10.401, "positions_angstrom": {"Al": [[0.753, 8.905, 2.911], [5.984, 3.637, 1.305], [6.316, 6.085, 2.398], [9.252, 0.282, 9.738], [4.57, 1.181, 1.24]], "O": [[5.575, 4.481, 2.879], [0.464, 0.886, 10.179], [1.894, 9.071, 7.158], [7.663, 0.758, 3.403], [6.426, 5.53, 8.896], [10.196, 3.484, 1.313], [4.968, 0.932, 9.792], [7.154, 7.551, 6.181], [4.359, 9.381, 8.092], [6.251, 2.62, 4.75], [0.432, 7.654, 10.17], [9.692, 4.155, 3.88], [7.282, 6.531, 3.723], [7.039, 5.114, 1.013], [6.833, 10.346, 8.152], [8.209, 5.135, 5.806], [1.706, 10.032, 1.89], [0.67, 7.247, 5.75], [0.213, 4.691, 6.376], [3.926, 4.515, 8.167], [1.735, 3.568, 3.133], [5.156, 7.226, 1.783], [6.026, 3.051, 7.858], [3.737, 1.818, 2.784], [3.809, 3.699, 4.686], [8.795, 4.449, 9.466], [8.502, 0.142, 0.857], [9.489, 9.439, 3.121], [5.85, 8.881, 10.2], [1.606, 9.274, 4.459], [2.683, 1.044, 8.009], [8.255, 7.017, 10.036], [2.353, 1.445, 4.784], [5.17, 0.109, 4.533], [9.043, 2.576, 5.933], [8.922, 1.735, 8.822], [5.741, 5.256, 5.387], [9.707, 6.831, 7.862], [4.484, 9.856, 1.829], [1.847, 6.055, 7.789], [2.933, 5.969, 10.183], [1.368, 7.417, 2.358], [10.302, 1.693, 3.274], [6.988, 8.95, 2.217], [5.019, 3.708, 10.217], [2.4, 9.529, 9.805], [2.881, 1.54, 0.467], [7.493, 0.502, 5.795], [9.157, 9.176, 8.787], [1.753, 3.723, 9.206], [6.057, 1.995, 1.62], [9.909, 9.654, 6.034]], "Sc": [[8.014, 9.125, 6.921], [7.578, 1.917, 7.413], [2.157, 7.542, 0.648], [10.219, 3.115, 9.831], [3.486, 2.4, 9.105], [3.333, 0.03, 3.761], [9.436, 0.841, 4.745]], "Si": [[0.162, 3.222, 2.839], [9.546, 7.645, 9.276], [0.928, 8.843, 5.886], [5.536, 10.0, 9.06], [5.602, 8.732, 1.399], [2.839, 2.668, 3.875], [6.486, 0.994, 4.549], [9.39, 4.108, 5.468], [7.713, 5.508, 9.927], [2.551, 5.129, 8.891], [5.363, 3.983, 4.466], [0.488, 6.171, 6.944], [5.459, 4.27, 8.72], [7.103, 6.208, 5.288], [2.815, 9.87, 8.198], [1.811, 0.326, 0.431], [8.186, 10.014, 2.306]]}}, "structure_relaxed_by_dft": {"cubic_cell_side_angstrom": 10.401, "positions_angstrom": {"Al": [[0.728, 8.867, 2.895], [6.001, 3.604, 1.314], [6.371, 6.075, 2.378], [9.217, 0.275, 9.717], [4.539, 1.154, 1.24]], "O": [[5.599, 4.48, 2.867], [0.441, 0.887, 10.126], [1.901, 9.097, 7.123], [7.691, 0.787, 3.402], [6.458, 5.522, 8.912], [10.201, 3.445, 1.322], [4.932, 0.928, 9.791], [7.163, 7.556, 6.165], [4.375, 9.381, 8.072], [6.265, 2.625, 4.726], [0.415, 7.749, 10.168], [9.69, 4.175, 3.876], [7.327, 6.517, 3.714], [7.104, 5.062, 1.018], [6.815, 10.38, 8.144], [8.224, 5.151, 5.835], [1.654, 9.959, 1.813], [0.658, 7.248, 5.761], [0.235, 4.693, 6.371], [3.921, 4.535, 8.197], [1.736, 3.554, 3.161], [5.226, 7.211, 1.733], [5.999, 3.061, 7.894], [3.701, 1.758, 2.782], [3.827, 3.669, 4.666], [8.842, 4.446, 9.434], [8.503, 0.138, 0.855], [9.479, 9.441, 3.127], [5.89, 8.92, 10.199], [1.562, 9.278, 4.446], [2.699, 1.058, 7.98], [8.28, 7.0, 10.071], [2.396, 1.42, 4.816], [5.193, 0.107, 4.516], [9.052, 2.6, 5.936], [8.872, 1.74, 8.827], [5.759, 5.26, 5.368], [9.704, 6.815, 7.881], [4.468, 9.819, 1.814], [1.83, 6.077, 7.833], [2.901, 5.994, 10.226], [1.356, 7.372, 2.382], [10.326, 1.706, 3.329], [6.983, 8.973, 2.241], [5.025, 3.715, 10.247], [2.403, 9.534, 9.766], [2.839, 1.532, 0.465], [7.488, 0.535, 5.797], [9.089, 9.162, 8.766], [1.757, 3.736, 9.223], [6.034, 1.959, 1.626], [9.885, 9.642, 6.044]], "Sc": [[7.97, 9.144, 6.9], [7.555, 1.965, 7.413], [2.123, 7.579, 0.677], [10.238, 3.102, 9.84], [3.461, 2.395, 9.099], [3.341, 0.007, 3.802], [9.435, 0.856, 4.754]], "Si": [[0.168, 3.23, 2.858], [9.54, 7.655, 9.272], [0.909, 8.842, 5.875], [5.527, 10.018, 9.058], [5.625, 8.734, 1.394], [2.847, 2.642, 3.876], [6.49, 1.004, 4.531], [9.404, 4.127, 5.464], [7.752, 5.485, 9.925], [2.55, 5.152, 8.937], [5.372, 3.985, 4.454], [0.49, 6.173, 6.959], [5.442, 4.291, 8.763], [7.124, 6.204, 5.277], [2.834, 9.878, 8.179], [1.781, 0.308, 0.391], [8.193, 10.029, 2.311]]}}, "run_times": ["a learned potential's quench at 7 K/ps in LAMMPS, 4 melts to a run, 4 runs (397 to 402 atoms): 3,266 to 3,349 s each on 4 vCPUs (Intel Xeon).", "a learned potential's quench of 6 small cells in LAMMPS (81 atoms): 194 s on 4 vCPUs (Intel Xeon).", "r²SCAN relaxation, 6 runs (81 atoms): 32 to 73 s each on 16 vCPUs (AMD EPYC, Intel Xeon).", "r²SCAN single point, 6 runs (81 atoms): 5 to 10 s each on 16 vCPUs (AMD EPYC).", "HSE06 single point, 6 runs (81 atoms): 13 to 34 s each on 16 vCPUs (AMD EPYC, Intel Xeon)."]}